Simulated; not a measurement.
{"series": "Adsorption of AlCl3 on NHx-ended silicon nitride", "what_changes": "its form and face", "about": "These values are gathered from the members' own records, and the series may have further members that aren't given here. A pair of members is compared in the methods that have both. The methods disagree on it if two put it in opposite orders, each by more than any stated margin, and it's otherwise too close to tell if one is within that margin. Signs are counted likewise. A percentage is null where the mean size is within the margin. Agreement between methods doesn't show that they're right.", "quantities": [{"quantity": "adsorption energy, in eV", "methods_and_checks": ["Plane-wave PAW DFT, with one adsorbate in a periodic slab's cell. A learned potential proposed the poses, r²SCAN+rVV10 relaxed the best, and the other functionals took its lowest structure, which they relaxed again on metals and left as it was elsewhere, so another form may be lower in them. Each value is for the lowest structure found in which the adsorbate stays whole, counted from the clean slab and the free adsorbate, and is negative for binding. A member that reacted in every start, or in effect in its lowest structure, is missing. Reactions weren't searched for and no barrier was calculated, so a member with no remark on a lower product may be only metastable too. Members can also differ in their cell, as each one's coverage shows, and unlike surfaces in their slab's thickness and in how fully they're ended."], "members": [{"member": "β-Si₃N₄(0001) with 6.0 NH₂ and 6.0 NH per nm²", "note": "0.7 per nm²; Al bonded to the surface's N at 1.92 Å; counted from the monomer, though its vapour can be largely dimers; its class is unchecked against measurements", "r²SCAN+rVV10": -2.4, "rev-vdW-DF2": -2.18, "RPBE-D3": -2.24, "HSE06-D3": -2.56, "ωB97M-V": -2.38}, {"member": "β-Si₃N₄(10-10) with 4.5 NH₂ and 4.5 NH per nm²", "note": "0.8 per nm²; Al bonded to the surface's N at 2.02 Å, hydrogen-bonded; counted from the monomer, though its vapour can be largely dimers; its class is unchecked against measurements", "r²SCAN+rVV10": -2.69, "rev-vdW-DF2": -2.48, "RPBE-D3": -2.42, "HSE06-D3": -2.89, "ωB97M-V": -2.75}, {"member": "amorphous Si₃N₄ with 4.3 NH₂ and 4.3 NH per nm²", "note": "0.9 per nm²; Al bonded to the surface's N at 1.91 Å, hydrogen-bonded; counted from a metastable form of the clean slab; counted from the monomer, though its vapour can be largely dimers; its class is unchecked against measurements", "r²SCAN+rVV10": -2.53, "rev-vdW-DF2": -2.34, "RPBE-D3": -2.34, "HSE06-D3": -2.73, "ωB97M-V": -2.56}], "agreement": {"margin": 0.05, "all methods": {"on_each_member's_sign": {"agree": 3, "disagree": 0}, "on_each_pair's_order": {"agree": 3, "disagree": 0}}, "rev-vdW-DF2 against r²SCAN+rVV10": {"on_each_member's_sign": {"agree": 3, "disagree": 0}, "on_each_pair's_order": {"agree": 3, "disagree": 0}, "mean_difference": 0.207, "mean_absolute_difference_as_percent_of_the_mean_size": 8.1, "mean_absolute_difference_in_changes_between_members_as_percent_of_their_mean_size": 10.3}, "RPBE-D3 against r²SCAN+rVV10": {"on_each_member's_sign": {"agree": 3, "disagree": 0}, "on_each_pair's_order": {"agree": 3, "disagree": 0}, "mean_difference": 0.207, "mean_absolute_difference_as_percent_of_the_mean_size": 8.1, "mean_absolute_difference_in_changes_between_members_as_percent_of_their_mean_size": 37.9}, "HSE06-D3 against r²SCAN+rVV10": {"on_each_member's_sign": {"agree": 3, "disagree": 0}, "on_each_pair's_order": {"agree": 3, "disagree": 0}, "mean_difference": -0.187, "mean_absolute_difference_as_percent_of_the_mean_size": 7.3, "mean_absolute_difference_in_changes_between_members_as_percent_of_their_mean_size": 13.8}, "ωB97M-V against r²SCAN+rVV10": {"on_each_member's_sign": {"agree": 3, "disagree": 0}, "on_each_pair's_order": {"agree": 3, "disagree": 0}, "mean_difference": -0.0233, "mean_absolute_difference_as_percent_of_the_mean_size": 1.4, "mean_absolute_difference_in_changes_between_members_as_percent_of_their_mean_size": 27.6}}}]}